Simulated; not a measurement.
{"property": "segregation of a dopant, solute or vacancy to a planar fault", "host": "Ta", "host_structure": "bcc", "fault": "coherent twin boundary on (1 1 2)", "guest": "Al on a site of Ta", "series": ["Guests on sites of Ta at the coherent twin boundary on (1 1 2) in bcc Ta"], "definition": "A segregation energy is that of the cell with the guest at a site, less that with it at the reference, 8.8 Å from the fault's middle. A negative one means that the fault binds the guest. The crystal is mirrored across the boundary. As the clean fault relaxed, its two sides moved 0.5 Å sideways from the ideal structure's.", "method": "r²SCAN, with plane waves and PAW, in a fixed periodic cell of 156 sites, in which the faults lie 18 Å apart and the guest 9.3 Å from its images. The learned potential PET-MAD, which knows no charge, relaxed 15 starts, with the guest or its neighbours pushed off each site. r²SCAN relaxed every atom, from each ideal site, keeping each start's symmetry, with each grain's centre held sideways. The plane waves faded out smoothly about a cutoff of 330 eV, with Gaussian smearing of 0.2 eV, and energies are taken to zero width. It was relaxed on 4×4×1 k-points, and its energy is on 7×6×2 (generalised). The DFT code's search for lower electronic states ran on each final structure, on the coarser mesh, and included magnetic ones. PBEsol and RPBE repeated the main sites as single points on r²SCAN's structures, at 300 and 300 eV. The structures were scaled by 0.993 for PBEsol and 1.010 for RPBE, which brings the pure host to that functional's own volume. There is no spin–orbit coupling, and no vibration or temperature. Neighbours are listed out to 3.49 Å, or to 1.22 times the nearest one's distance if that is more.", "known_errors": "These segregation energies haven't been checked against measurements. Wider or longer cells, or denser k-meshes, moved the energies of ten substitutional solutes in nonmagnetic elemental metals by 0.005 eV (5%) on average, and at most by 0.02. Larger cells weren't tried in compounds. A search with three times the starts and no symmetry changed one of 13 cases drawn at random, none of them an interstitial, by over 0.01 eV. That was Ni in TiN, by 0.06, which can leave its site in several directions. A metal's expansion is an estimate, corrected by the finer mesh's stress and a guessed stiffness, and can differ by 0.05 Å from its relaxed structure's.", "doubts": ["Some of these results are doubtful; see the notes after them."], "segregation_energy_on_the_site_nearest_the_fault's_middle_eV": {"r2SCAN": -0.094, "PBEsol": -0.127, "RPBE": -0.098}, "agreement": "The methods agree on the sign. They span 0.033, or 31% of their mean size.", "sites": [{"height_ang": -0.67, "segregation_energy_eV": {"r2SCAN": -0.094, "PBEsol": -0.127, "RPBE": -0.098}, "r2SCAN": {"without_the_guest": {"neighbours_ang": "1 Ta at 2.810, 2 Ta at 2.856, 2 Ta at 2.862, 1 Ta at 2.909, 4 Ta at 3.054, 1 Ta at 3.258, 2 Ta at 3.385", "bader_charge_e": 0.02}, "neighbours_ang": "2 Ta at 2.841, 2 Ta at 2.856, 2 Ta at 2.877, 2 Ta at 3.033, 2 Ta at 3.084, 1 Ta at 3.186, 2 Ta at 3.345", "move_off_the_site_ang": 0.08, "bader_charge_e": 0.02, "segregation_on_the_coarser_mesh_eV": -0.083}}, {"height_ang": -2.08, "segregation_energy_eV": {"r2SCAN": -0.005, "PBEsol": -0.017, "RPBE": -0.022}, "r2SCAN": {"without_the_guest": {"neighbours_ang": "1 Ta at 2.810, 1 Ta at 2.824, 2 Ta at 2.843, 2 Ta at 2.856, 2 Ta at 2.862, 1 Ta at 3.281, 2 Ta at 3.289, 2 Ta at 3.385", "bader_charge_e": -0.04}, "neighbours_ang": "1 Ta at 2.813, 2 Ta at 2.828, 2 Ta at 2.857, 1 Ta at 2.867, 2 Ta at 2.907, 1 Ta at 3.134, 2 Ta at 3.253, 2 Ta at 3.396", "move_off_the_site_ang": 0.13, "bader_charge_e": -0.07, "segregation_on_the_coarser_mesh_eV": 0.018}}, {"height_ang": -3.38, "segregation_energy_eV": {"r2SCAN": 0.063}, "r2SCAN": {"without_the_guest": {"neighbours_ang": "2 Ta at 2.843, 3 Ta at 2.862, 2 Ta at 2.868, 1 Ta at 2.909, 1 Ta at 3.258, 2 Ta at 3.289, 2 Ta at 3.301, 1 Ta at 3.318", "bader_charge_e": 0.02}, "neighbours_ang": "3 Ta at 2.860, 2 Ta at 2.888, 1 Ta at 2.895, 1 Ta at 2.903, 1 Ta at 2.914, 3 Ta at 3.234, 1 Ta at 3.303, 2 Ta at 3.325", "move_off_the_site_ang": 0.04, "bader_charge_e": -0.02, "segregation_on_the_coarser_mesh_eV": 0.074}}, {"height_ang": -7.44, "segregation_energy_eV": {"r2SCAN": -0.026}, "r2SCAN": {"without_the_guest": {"neighbours_ang": "7 Ta at 2.862, 1 Ta at 2.866, 3 Ta at 3.302, 3 Ta at 3.309", "bader_charge_e": 0.0}, "neighbours_ang": "4 Ta at 2.881, 4 Ta at 2.886, 1 Ta at 3.281, 3 Ta at 3.294, 2 Ta at 3.301", "move_off_the_site_ang": 0.01, "bader_charge_e": -0.07, "segregation_on_the_coarser_mesh_eV": -0.017}}, {"height_ang": -8.79, "role": "the reference", "stands_at_eV": 0.0, "r2SCAN": {"without_the_guest": {"neighbours_ang": "8 Ta at 2.862, 6 Ta at 3.307", "bader_charge_e": 0.0}, "neighbours_ang": "2 Ta at 2.879, 6 Ta at 2.885, 2 Ta at 3.282, 4 Ta at 3.300", "move_off_the_site_ang": 0.0, "bader_charge_e": -0.07}}], "relaxation_volume_at_the_reference_from_the_cell's_pressure_r2SCAN_ang3": -2.1, "clean_fault_r2SCAN": {"energy_mJ_per_m2": 255, "expansion_along_the_normal_ang": 0.04, "volume_for_each_site_ang3": 18.09}, "perfect_crystal_r2SCAN": {"space_group": "Im-3m (229)", "unstrained_cell_to_which_the_indices_refer": {"a_ang": 3.305, "b_ang": 3.305, "c_ang": 3.305, "alpha": 90.0, "beta": 90.0, "gamma": 90.0}, "bulk_modulus_at_fixed_shape_and_sites_GPa": 200}, "structures_r2SCAN": {"about": "The atoms are those nearest the guest, in Å from it, with z along the fault's normal.", "cell_ang": [[0.0, -9.348, 0.0], [8.587, 4.674, 0.0], [0.0, 0.0, 35.15]], "at_a_height_of_-0.67_ang": ["Al 0.000 0.000 0.000", "Ta -0.503 0.000 2.795", "Ta -2.841 0.000 0.071", "Ta 0.887 -2.358 -1.346", "Ta 0.887 2.358 -1.346", "Ta 2.875 0.000 0.112", "Ta -1.042 0.000 -2.681", "Ta -1.392 2.302 1.400", "Ta -1.392 -2.302 1.400", "Ta 1.481 -2.309 1.409", "Ta 1.481 2.309 1.409", "Ta 1.828 0.000 -2.609", "Ta -1.981 2.344 -1.331", "Ta -1.981 -2.344 -1.331", "Ta 2.374 0.000 2.868", "Ta -3.389 0.000 2.815", "Ta 3.739 -2.336 -1.305", "Ta 3.739 2.336 -1.305", "Ta -0.062 -2.344 -3.995", "Ta -0.062 2.344 -3.995", "Ta 0.022 4.674 0.069", "Ta -3.881 0.000 -2.634", "Ta 0.420 -2.323 4.115", "Ta 0.420 2.323 4.115", "Ta -4.249 2.333 1.430", "Ta -4.249 -2.333 1.430"], "at_the_reference": ["Al 0.000 0.000 0.000", "Ta 0.964 0.000 2.713", "Ta -0.964 0.000 -2.713", "Ta 0.960 -2.356 -1.358", "Ta -0.960 2.356 1.358", "Ta 0.960 2.356 -1.358", "Ta -0.960 -2.356 1.358", "Ta 2.886 0.000 0.000", "Ta -2.886 0.000 0.000", "Ta 1.892 0.000 -2.682", "Ta -1.892 0.000 2.682", "Ta 1.911 -2.332 1.343", "Ta -1.911 2.332 -1.343", "Ta 1.911 2.332 1.343", "Ta -1.911 -2.332 -1.343", "Ta 0.008 -2.341 4.041", "Ta -0.008 -2.341 -4.041", "Ta 0.008 2.341 4.041", "Ta -0.008 2.341 -4.041", "Ta 3.819 0.000 2.693", "Ta -3.819 0.000 -2.693", "Ta 0.000 -4.674 0.000", "Ta -3.818 2.345 1.341", "Ta 3.818 -2.345 -1.341", "Ta -3.818 -2.345 1.341", "Ta 3.818 2.345 -1.341"]}, "notes_on_the_results": {"doubts": ["The two farthest sites differ by 0.026 eV, or 28% of the largest energy near the fault, so the reference is that uncertain."]}, "run_times": ["r²SCAN relaxation of the perfect crystal, in the DFT code (1 atoms): 18 s on 8 vCPUs (AMD EPYC).", "a search of a boundary's structures on the learned potential PET-MAD (26 atoms): 58 s on 16 vCPUs (AMD EPYC).", "r²SCAN relaxation of a fault, with single points of it and of the perfect crystal, in the DFT code, in which at least one calculation stopped for want of memory (26 atoms): 2,275 s on 16 vCPUs (AMD EPYC).", "a search of a guest's sites and forms on the learned potential PET-MAD (156 atoms): 51 s on 16 vCPUs (Intel Xeon).", "r²SCAN runs of the wide cell without a guest, in the DFT code, 2 runs (156 atoms): 415 to 1,662 s each on 16 vCPUs (AMD EPYC, Intel Xeon).", "r²SCAN relaxation and single point of a guest at one site, in the DFT code, 5 runs (156 atoms): 1,841 to 4,268 s each on 32 vCPUs (AMD EPYC, AMD EPYC 9755, Intel Xeon).", "PBEsol search for the perfect crystal's volume, in the DFT code (1 atoms): 7 s on 8 vCPUs (AMD EPYC).", "PBEsol single points on r²SCAN's structures, in the DFT code, 3 runs (156 atoms): 1,284 to 4,809 s each on 16 vCPUs (AMD EPYC, Intel Xeon).", "RPBE search for the perfect crystal's volume, in the DFT code (1 atoms): 6 s on 8 vCPUs (AMD EPYC).", "RPBE single points on r²SCAN's structures, in the DFT code, 3 runs (156 atoms): 1,287 to 6,280 s each on 16 vCPUs (Intel Xeon)."]}